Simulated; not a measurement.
{"formula": "BaRh4As2", "space_group": "P4_2/mnm", "property": "Bader charges", "method": {"name": "r²SCAN, with Bader's analysis of the density", "program": "our DFT code", "known_error": "In our tests on over 100 crystals, our DFT code's and VASP's mean charges of an element differed by 0.01 e in the median, and by about 0.3 e at most, in perchlorates, where our DFT code's match a calculation with all the electrons."}, "notes": ["A Bader charge is not an oxidation state: in a salt it's usually smaller, and in an alloy it also counts how the atoms share the space.", "Our own script averages the atoms' charges, and gives any maximum of the density on a bond between two like atoms of a non-metal or metalloid to those atoms.", "Electrons between the atoms, as in an electride, count as an atom's unless the density has a maximum there."], "values": {"mean_charges_e": {"Ba": 1.21, "Rh": -0.18, "As": -0.24}, "mean_basin_volumes_Å3": {"Ba": 21.8, "Rh": 16.7, "As": 16.9}}, "structure": {"cell": {"a": 8, "c": 3.826}, "sites": [["Ba", "2a", 0, 0, 0], ["Rh", "8i", 0.1568, 0.5787, 0], ["As", "4f", 0.2711, 0.2711, 0]], "relaxed_in": "r²SCAN", "starting_structure": "a guess, made by putting other elements into a known structure and scaling its cell"}, "ground_state": {"method": "r²SCAN", "program": "our DFT code", "energy_above_hull_meV_per_atom": 115, "magnetic_order": "none"}, "run_times": {"this_property": ["Our DFT code, r²SCAN single point with Bader charges (14 atoms, 350 k-points): 76 s on 4 vCPUs (Intel Xeon)."]}}